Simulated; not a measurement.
{"property": "how strain changes a point defect's energies", "host": "polar orthorhombic HfO2", "formula": "HfO2", "defect": "F on a site of O", "symbol": "F_O", "method": "Plane-wave PAW DFT, in a supercell of 144 sites with one k-point away from Γ, Gaussian smearing of 0.01 eV and no symmetry, at 0 K and without vibrations, dispersion or spin–orbit coupling. Each charge starts from its own lowest site, structure and spin, which a search of many sites, rebonded shapes and random moves had found in r²SCAN and HSE06, without strain and with an older build. HSE06 relaxed the atoms to 0.005 eV/Å without strain, and to 0.01 at each strain of the series. DD-r²SCAN and r²SCAN each moved the atoms again, without strain. Each method has its own lattice and elastic constants, and its cutoff's middle is 510 eV in HSE06, 570 eV in DD-r²SCAN and 570 eV in r²SCAN. DD-r²SCAN is a dielectric-dependent global hybrid on r²SCAN, whose 21.2% of exact exchange is the inverse of r²SCAN's optical permittivity. Each relaxed cell was searched for lower electronic states. A strained one starts from the unstrained structure and magnetic order, so another form may come lower under strain. Dipoles come from the stress less the perfect supercell's, averaged over the defect's own symmetry. Charged formation energies have Kumagai and Oba's correction, with r²SCAN's static permittivity and its slope in the strain. Their dipoles take the band edge's own slope, in place of the program's estimated offset.", "known_error": "Against measurements, and as a share of their mean size, HSE06 missed the volumes of 12 dopants in Si, Ge, GaAs and diamond by 20% on average, the pressure shifts of 16 levels in Si, Ge, GaAs and InP by 19%, and the traceless dipoles of 6 defects in Si and diamond by 26%, with every clear sign right. Most of those levels' shifts are largely the band's own. No other host was checked, and so no oxide or nitride.", "definitions": "Strain and stress are positive in tension. The conventional cell's a lies along x and its b in the plane of x and y, and tensors are listed as xx, yy, zz, yz, xz and xy. The elastic dipole is minus the formation energy's slope in the strain, with the atoms' chemical potentials fixed. The relaxation volume is that energy's slope in the pressure, where 1 Å³ is 6.24 meV/GPa. It's the crystal's change of volume at a fixed number of sites. An atom's listed neighbours are only its nearest, and may leave out bonds that are over about a tenth longer. A charged defect's values depend on where its electrons go, and have the Fermi level tied to the valence band's top unless they name the conduction band. Where a strain splits either edge, dipoles and slopes take its mean, while the series takes the highest valence state and the lowest conduction one. Under biaxial strain the crystal is a film on the named plane with a free face, and under uniaxial stress a bar along the named direction with free sides, both by linear elasticity. The values hold only for the printed form and its copies under the host's symmetry. Any form on an unlike site or along an unlike bond wasn't strained, though it can lie close in energy and have slopes of the other sign.", "notes": [], "host_crystal": {"space_group": "Pca2_1", "a_b_c_Å": {"HSE06": [5.245, 5.034, 5.061], "DD-r²SCAN": [5.226, 5.017, 5.043], "r²SCAN": [5.246, 5.03, 5.059]}, "volume_per_atom_Å3": {"HSE06": 11.14, "DD-r²SCAN": 11.02, "r²SCAN": 11.12}, "bulk_modulus_GPa": {"HSE06": 222, "DD-r²SCAN": 235, "r²SCAN": 223}, "elastic_constants_in_HSE06_GPa": {"C11": 384, "C12": 146, "C13": 108, "C22": 425, "C23": 134, "C33": 416, "C44": 100, "C55": 93, "C66": 137}, "band_gap_eV": {"HSE06": 6.09, "DD-r²SCAN": 6.9, "r²SCAN": 4.94}, "gap_under_pressure_meV_per_GPa": {"HSE06": 8.8, "DD-r²SCAN": 11.3, "r²SCAN": 11.1}, "dipole_to_add_per_unit_charge_for_the_conduction_band_in_HSE06_eV": [-0.1, 2.9, 3.4, 0.0, 0.0, 0.0]}, "states": [{"charge": 1, "net_spin_μB": 0, "structure_in_HSE06": {"point_group_within_0.1_Å": "1", "in_words": "One F has 3 Hf at 2.14 to 2.29 Å and 1 O at 2.48 Å, and lies on a site of O, which in the perfect crystal has 3 neighbours at a mean 2.10 Å.", "nearest_atoms_Å": ["F 0.00 0.00 0.00", "Hf 0.91 1.79 0.75", "Hf 0.53 -1.09 -1.93", "Hf -1.88 -1.08 0.74", "O -0.75 -2.29 -0.58"]}, "Bader_charges_and_volumes_in_HSE06": "F -0.83 e and 11.1 Å³; the perfect host's Hf +2.78 e and 9.7 Å³; the perfect host's O -1.39 e and 11.9 Å³", "elastic_dipole_eV": {"HSE06": [2.3, -0.7, 0.9, 1.5, -1.1, 2.3], "DD-r²SCAN": [1.8, -1.1, 0.5, 1.5, -1.1, 2.3], "r²SCAN": [1.9, -0.9, 0.5, 1.5, -1.1, 2.2]}, "relaxation_volume_Å3": {"HSE06": 0.7, "DD-r²SCAN": 0.3, "r²SCAN": 0.4}, "relaxation_volume_with_the_Fermi_level_at_the_conduction_band_Å3": {"HSE06": 2.1, "DD-r²SCAN": 2.1, "r²SCAN": 2.2}, "slopes_of_the_formation_energy": {"meV_per_%_of_biaxial_strain": {"(0 0 1)": {"HSE06": -11, "DD-r²SCAN": -4, "r²SCAN": -7}}, "meV_per_%_of_strain_under_uniaxial_stress": {"[1 0 0]": {"HSE06": -24, "DD-r²SCAN": -21, "r²SCAN": -21}}}}, {"charge": -1, "net_spin_μB": 0, "structure_in_HSE06": {"point_group_within_0.1_Å": "1", "in_words": "One F has 3 Hf at 2.11 to 2.39 Å and 1 O at 2.50 Å, and lies on a site of O, which in the perfect crystal has 3 neighbours at a mean 2.10 Å. The host's other largest moves are O by 0.67 Å.", "nearest_atoms_Å": ["F 0.00 0.00 0.00", "Hf 0.91 -1.78 0.68", "Hf -1.87 1.08 0.68", "Hf 0.49 1.07 -2.08", "O -0.75 2.30 -0.62", "O -0.33 -0.32 -5.63"]}, "Bader_charges_and_volumes_in_HSE06": "F -0.83 e and 11.1 Å³", "elastic_dipole_eV": {"HSE06": [1.6, 4.8, 12.5, -5.8, -2.4, -2.1], "DD-r²SCAN": [1.3, 4.7, 12.8, -6.4, -2.6, -1.9], "r²SCAN": [1.4, 4.9, 12.4, -5.6, -2.4, -2.0]}, "relaxation_volume_Å3": {"HSE06": 4.5, "DD-r²SCAN": 4.3, "r²SCAN": 4.5}, "relaxation_volume_with_the_Fermi_level_at_the_conduction_band_Å3": {"HSE06": 3.1, "DD-r²SCAN": 2.5, "r²SCAN": 2.7}, "slopes_of_the_formation_energy": {"meV_per_%_of_biaxial_strain": {"(0 0 1)": {"HSE06": 8, "DD-r²SCAN": 17, "r²SCAN": 11}}, "meV_per_%_of_strain_under_uniaxial_stress": {"[1 0 0]": {"HSE06": 19, "DD-r²SCAN": 24, "r²SCAN": 23}}}}], "levels": [{"transition": "(+1/-1)", "above_the_valence_band_eV": {"HSE06": 5.51, "DD-r²SCAN": 6.02, "r²SCAN": 4.7}, "growth_of_its_distance_from_the_valence_band_meV_per_GPa": {"HSE06": 12, "DD-r²SCAN": 13, "r²SCAN": 13}, "growth_of_its_distance_from_the_conduction_band_meV_per_GPa": {"HSE06": -3, "DD-r²SCAN": -1, "r²SCAN": -2}}], "agreement_of_the_methods": "Each of the defect's volumes and slopes has 3 methods. Of the 9 that aren't close to zero, they agree on every sign, and their range is a median 19% of the largest size. They agree on the order of the charges' volumes.", "series_in_HSE06": {"hydrostatic_pressure": {"volume_change_%": [-1.5, 0.0, 1.5], "pressure_GPa": [3.48, 0.0, -3.15], "band_gap_eV": [6.121, 6.085, 6.062], "charge_+1": {"change_in_formation_energy_meV": [10, 0, -16], "the_same_at_the_conduction_band_meV": [45, 0, -39], "mean_distance_from_F_to_its_3_nearest_Hf_Å": [2.227, 2.239, 2.251]}, "charge_-1": {"change_in_formation_energy_meV": [90, 0, -94], "mean_distance_from_F_to_its_2_nearest_Hf_Å": [2.174, 2.187, 2.199]}, "(+1/-1)_above_the_valence_band_eV": [5.555, 5.515, 5.476]}, "biaxial_strain_on_(0 0 1)": {"strain_%": [-2.0, -1.0, 0.0, 1.0, 2.0], "stress_GPa": [-10.51, -5.04, 0.0, 4.52, 8.34], "volume_change_per_unit_strain": 1.42, "band_gap_eV": [6.093, 6.098, 6.085, 6.081, 6.102], "rise_of_the_valence_top_beyond_its_mean_slope_meV": [17, -2, 0, -3, -18], "charge_+1": {"change_in_formation_energy_meV": [35, 7, 0, -12, -34], "the_same_at_the_conduction_band_meV": [43, 20, 0, -17, -17], "mean_distance_from_F_to_its_3_nearest_Hf_Å": [2.217, 2.228, 2.239, 2.25, 2.262]}, "charge_-1": {"change_in_formation_energy_meV": [-102, -25, 0, -3, -29], "mean_distance_from_F_to_its_2_nearest_Hf_Å": [2.147, 2.166, 2.187, 2.208, 2.23]}, "(+1/-1)_above_the_valence_band_eV": [5.447, 5.499, 5.515, 5.52, 5.517]}, "uniaxial_stress_along_[1 0 0]": {"strain_%": [-1.0, 0.0, 1.0], "stress_GPa": [-3.36, 0.0, 3.11], "volume_change_per_unit_strain": 0.54, "band_gap_eV": [6.071, 6.085, 6.102], "charge_+1": {"change_in_formation_energy_meV": [23, 0, -23], "the_same_at_the_conduction_band_meV": [8, 0, -7], "mean_distance_from_F_to_its_3_nearest_Hf_Å": [2.234, 2.239, 2.243]}, "charge_-1": {"change_in_formation_energy_meV": [-25, 0, 13], "mean_distance_from_F_to_its_2_nearest_Hf_Å": [2.181, 2.187, 2.193]}, "(+1/-1)_above_the_valence_band_eV": [5.491, 5.515, 5.533]}}, "run_times": ["HSE06 relaxation and search for lower states of the perfect supercell, in the DFT code (144 atoms): 43 s on one H200.", "HSE06 relaxation and search for lower states, in the DFT code, 2 runs (144 atoms): 48 to 53 s each on one H200.", "HSE06 relaxations and searches for lower states under strain of the perfect supercell, in the DFT code, 3 runs (144 atoms): 71 to 142 s each on one H200.", "HSE06 relaxations and searches for lower states under strain, in the DFT code, 2 runs (144 atoms): 275 to 295 s each on one H200.", "DD-r²SCAN relaxation and search for lower states of the perfect supercell, in the DFT code (144 atoms): 57 s on one H100.", "DD-r²SCAN relaxation and search for lower states, in the DFT code, 2 runs (144 atoms): 58 to 66 s each on one H200.", "r²SCAN relaxation and search for lower states of the perfect supercell, in the DFT code (144 atoms): 171 s on 16 vCPUs (AMD EPYC).", "r²SCAN relaxation and search for lower states, in the DFT code, 2 runs (144 atoms): 123 to 270 s each on 16 vCPUs (AMD EPYC)."]}